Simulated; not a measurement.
{"property": "segregation of a dopant, solute or vacancy to a planar fault", "host": "RuAl", "host_structure": "B2", "fault": "top of the slip by [0 0 1] on (1 1 0)", "guest": "Pt on a site of Ru", "series": ["Guests on sites of Ru at the top of the slip by [0 0 1] on (1 1 0) in B2 RuAl"], "definition": "A segregation energy is that of the cell with the guest at a site, less that with it at the reference, 9.5 Å from the fault's middle. A negative one means that the fault binds the guest. The crystal has slipped by 0.50 of the vector, where its energy is highest, so a negative one lowers the barrier to slip.", "method": "r²SCAN, with plane waves and PAW, in a fixed periodic cell of 120 sites, in which the faults lie 21 Å apart and the guest 8.4 Å from its images. The learned potential PET-MAD, which knows no charge, relaxed 15 starts, with the guest or its neighbours pushed off each site. r²SCAN relaxed every atom, from each ideal site, keeping each start's symmetry, with each atomic plane's centre held sideways. The plane waves faded out smoothly about a cutoff of 570 eV, with Gaussian smearing of 0.2 eV, and energies are taken to zero width. It was relaxed on 3×3×1 k-points, and its energy is on 9×8×3. The DFT code's search for lower electronic states ran on each final structure, on the coarser mesh, and included magnetic ones. PBEsol and RPBE repeated the main sites as single points on r²SCAN's structures, at 360 and 360 eV. The structures were scaled by 0.998 for PBEsol and 1.013 for RPBE, which brings the pure host to that functional's own volume. There is no spin–orbit coupling, and no vibration or temperature. Neighbours are listed out to 3.15 Å, or to 1.22 times the nearest one's distance if that is more.", "known_errors": "These segregation energies haven't been checked against measurements. Wider or longer cells, or denser k-meshes, moved the energies of ten substitutional solutes in nonmagnetic elemental metals by 0.005 eV (5%) on average, and at most by 0.02. Larger cells weren't tried in compounds. A search with three times the starts and no symmetry changed one of 13 cases drawn at random, none of them an interstitial, by over 0.01 eV. That was Ni in TiN, by 0.06, which can leave its site in several directions. A metal's expansion is an estimate, corrected by the finer mesh's stress and a guessed stiffness, and can differ by 0.05 Å from its relaxed structure's.", "doubts": ["Some of these results are doubtful; see the notes after them."], "segregation_energy_on_the_site_nearest_the_fault's_middle_eV": {"r2SCAN": 0.376, "PBEsol": 0.226, "RPBE": 0.201}, "agreement": "The methods agree on the sign. They span 0.175, or 65% of their mean size.", "lowest_site_near_the_fault": {"height_ang": -5.26, "segregation_energy_eV": {"r2SCAN": -0.046, "PBEsol": -0.017, "RPBE": -0.016}}, "sites": [{"height_ang": -0.91, "segregation_energy_eV": {"r2SCAN": 0.376, "PBEsol": 0.226, "RPBE": 0.201}, "r2SCAN": {"without_the_guest": {"neighbours_ang": "1 Al at 2.441, 4 Al at 2.602, 2 Al at 2.675, 2 Ru at 2.983, 2 Ru at 3.102", "bader_charge_e": -1.7, "moment_muB": 0.39}, "neighbours_ang": "1 Al at 2.472, 4 Al at 2.627, 2 Al at 2.679, 2 Ru at 3.012, 2 Ru at 3.045", "move_off_the_site_ang": 0.06, "bader_charge_e": -2.07, "moment_muB": 0.02, "segregation_on_the_coarser_mesh_eV": 0.421}}, {"height_ang": -3.19, "segregation_energy_eV": {"r2SCAN": 0.245, "PBEsol": 0.208, "RPBE": 0.202}, "r2SCAN": {"without_the_guest": {"neighbours_ang": "2 Al at 2.470, 6 Al at 2.583, 2 Ru at 2.954, 2 Ru at 2.983, 2 Ru at 3.102", "bader_charge_e": -2.39, "moment_muB": 0.03}, "neighbours_ang": "2 Al at 2.522, 4 Al at 2.631, 2 Al at 2.649, 2 Ru at 2.933, 2 Ru at 2.965, 2 Ru at 3.077", "move_off_the_site_ang": 0.0, "bader_charge_e": -2.46, "moment_muB": 0.01, "segregation_on_the_coarser_mesh_eV": 0.253}}, {"height_ang": -5.26, "segregation_energy_eV": {"r2SCAN": -0.046, "PBEsol": -0.017, "RPBE": -0.016}, "r2SCAN": {"without_the_guest": {"neighbours_ang": "6 Al at 2.585, 2 Al at 2.595, 2 Ru at 2.954, 2 Ru at 2.983, 2 Ru at 3.007", "bader_charge_e": -2.11, "moment_muB": -0.01}, "neighbours_ang": "6 Al at 2.631, 2 Al at 2.646, 2 Ru at 2.934, 2 Ru at 2.963, 2 Ru at 2.986", "move_off_the_site_ang": 0.0, "bader_charge_e": -2.27, "moment_muB": -0.0, "segregation_on_the_coarser_mesh_eV": -0.052}}, {"height_ang": -7.4, "segregation_energy_eV": {"r2SCAN": -0.048}, "r2SCAN": {"without_the_guest": {"neighbours_ang": "4 Al at 2.580, 4 Al at 2.584, 2 Ru at 2.969, 2 Ru at 2.983, 2 Ru at 3.007", "bader_charge_e": -2.14, "moment_muB": -0.01}, "neighbours_ang": "2 Al at 2.621, 6 Al at 2.628, 2 Ru at 2.955, 2 Ru at 2.966, 2 Ru at 2.985", "move_off_the_site_ang": 0.0, "bader_charge_e": -2.31, "moment_muB": -0.0, "segregation_on_the_coarser_mesh_eV": -0.054}}, {"height_ang": -9.49, "role": "the reference", "stands_at_eV": 0.0, "r2SCAN": {"without_the_guest": {"neighbours_ang": "6 Al at 2.583, 2 Al at 2.592, 2 Ru at 2.969, 2 Ru at 2.983, 2 Ru at 2.992", "bader_charge_e": -2.1, "moment_muB": 0.01}, "neighbours_ang": "4 Al at 2.624, 2 Al at 2.627, 2 Al at 2.638, 2 Ru at 2.952, 2 Ru at 2.966, 2 Ru at 2.977", "move_off_the_site_ang": 0.0, "bader_charge_e": -2.29, "moment_muB": 0.0}}], "clean_fault_r2SCAN": {"energy_mJ_per_m2": 1130, "expansion_along_the_normal_ang": 0.31, "volume_for_each_site_ang3": 13.47}, "perfect_crystal_r2SCAN": {"space_group": "Pm-3m (221)", "unstrained_cell_to_which_the_indices_refer": {"a_ang": 2.983, "b_ang": 2.983, "c_ang": 2.983, "alpha": 90.0, "beta": 90.0, "gamma": 90.0}, "bulk_modulus_at_fixed_shape_and_sites_GPa": 220}, "structures_r2SCAN": {"about": "The atoms are those nearest the guest, in Å from it, with z along the fault's normal.", "cell_ang": [[0.0, 8.438, 0.0], [-8.95, 0.0, 0.0], [-1.492, 0.0, 21.407]], "at_a_height_of_-0.91_ang": ["Pt 0.000 0.000 0.000", "Al -0.001 0.000 2.472", "Al 1.519 -2.130 -0.237", "Al 1.519 2.130 -0.237", "Al -1.520 -2.130 -0.238", "Al -1.520 2.130 -0.238", "Al 1.536 0.000 -2.194", "Al -1.537 0.000 -2.195", "Ru 3.011 0.000 0.055", "Ru -3.011 0.000 0.052", "Ru 0.001 -2.100 -2.205", "Ru 0.001 2.100 -2.205", "Ru -1.518 -2.131 2.213", "Ru -1.518 2.131 2.213", "Ru 1.520 -2.131 2.216", "Ru 1.520 2.131 2.216", "Al 2.989 0.000 2.497", "Al -2.991 0.000 2.495", "Ru -0.001 4.219 0.071", "Ru 0.000 0.000 -4.275", "Ru 2.981 -2.114 -2.219", "Ru 2.981 2.114 -2.219", "Ru -2.980 -2.113 -2.220", "Ru -2.980 2.113 -2.220", "Ru 1.487 0.000 4.454", "Ru -1.489 0.000 4.454"], "at_the_reference": ["Pt 0.000 0.000 0.000", "Al 1.518 0.000 -2.138", "Al -1.517 0.000 -2.138", "Al 1.514 -2.145 -0.016", "Al 1.514 2.145 -0.016", "Al -1.515 -2.146 -0.016", "Al -1.515 2.146 -0.016", "Al 1.515 0.000 2.160", "Al -1.515 0.000 2.161", "Ru 0.000 -2.096 2.078", "Ru 0.000 2.096 2.078", "Ru -2.965 0.000 0.005", "Ru 2.967 0.000 0.005", "Ru 0.000 -2.099 -2.111", "Ru 0.000 2.099 -2.111", "Ru 0.000 0.000 -4.207", "Ru 2.983 -2.111 2.089", "Ru 2.983 2.111 2.089", "Ru -2.983 -2.110 2.089", "Ru -2.983 2.110 2.089", "Ru 0.000 4.219 0.004", "Ru 2.983 -2.111 -2.124", "Ru 2.983 2.111 -2.124", "Ru -2.983 -2.111 -2.124", "Ru -2.983 2.111 -2.124", "Ru 0.000 0.000 4.236"]}, "notes_on_the_results": {"doubts": ["The two farthest sites differ by 0.048 eV, or 13% of the largest energy near the fault, so the reference is that uncertain.", "r²SCAN gave the host's atoms moments of up to 0.41 μB, though it isn't a magnet, and magnetised the fault even without a guest. It tends to overstate metals' magnetism.", "This is the straight path's top. Without a guest, a path that relaxes sideways is 9% lower in r²SCAN."]}, "run_times": ["r²SCAN relaxation of the perfect crystal, in the DFT code (2 atoms): 15 s on 8 vCPUs (AMD EPYC).", "r²SCAN single points of the perfect crystal, in the DFT code (20 atoms): 61 s on 8 vCPUs (AMD EPYC).", "r²SCAN relaxations and single points along a slip, in the DFT code (20 atoms): 681 s on 16 vCPUs (AMD EPYC).", "a search of a guest's sites and forms on the learned potential PET-MAD (120 atoms): 35 s on 16 vCPUs (Intel Xeon).", "r²SCAN runs of the wide cell without a guest, in the DFT code, 2 runs (120 atoms): 325 to 501 s each on 16 vCPUs (AMD EPYC 9755, Intel Xeon).", "r²SCAN relaxation and single point of a guest at one site, in the DFT code, 5 runs (120 atoms): 4,470 to 6,242 s each on 32 vCPUs (AMD EPYC 9755).", "PBEsol search for the perfect crystal's volume, in the DFT code (2 atoms): 6 s on 8 vCPUs (AMD EPYC).", "PBEsol single points on r²SCAN's structures, in the DFT code, 4 runs (120 atoms): 26 s each on one H100.", "RPBE search for the perfect crystal's volume, in the DFT code (2 atoms): 9 s on 8 vCPUs (AMD EPYC).", "RPBE single points on r²SCAN's structures, in the DFT code, 4 runs (120 atoms): 29 to 32 s each on one H100."]}